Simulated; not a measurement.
{"material": "Pbcn FeAl₃Si₂(001) on R-3m NiCl₂(0001)", "family": "metals on semiconductors and insulators", "design": {"substrate": "NiCl2", "film": "FeAl3Si2", "fit": 1}, "method": "One abrupt interface between two stoichiometric slabs in vacuum, at 0 K, with the film strained to the substrate. Indices are on the axes of each space group's standard setting. Each crystal was relaxed beforehand in r²SCAN+rVV10 in VASP. The learned potential PET-MAD ranked its faces and endings, and with D3 chose the arrangement, and but for magnetic metals and some other magnets set the film's thinning and inner displacements and each slab's far face, which DFT holds as they are. r²SCAN+rVV10 in our DFT code (PAW, 480 eV, dipole correction) relaxed up to 6 Å on each side of the interface, and the same atoms of each slab alone, for up to three pairs of endings. The values are those of the pair with the highest work of separation less the cost of its two cuts, which is the potential's less what the bare slabs gain in DFT. Band edges are those of the unstrained bulk crystals in HSE06, plus any spin–orbit shift from r²SCAN in VASP, lined up by the atoms' potentials in each slab's middle, and followed to the interface along any field there.", "check_against_measurements": {"summary": "The barriers were compared with published measurements on 249 pairs, whatever face was measured and with a pair's two barriers related by its measured gap, and were 0.45 eV off for electrons and 0.53 for holes (root mean square), with the largest misses on wide gaps. Their differences between two substrates under one metal beat predicting none, though for electrons only narrowly without the gaps of over 5 eV, but those between two metals on one substrate didn't: they were 0.44 eV off against 0.38, though 70% of those measured at 0.2 eV or more had the right sign. The works were compared with those of 62 pairs, mostly from liquid drops on ceramics or glass and then raised by 28% (the median by which the solid metals' calculated surface energies exceed their liquids' measured surface tensions), and were 0.76 J/m² too high on average, most of all on nitrides, SiC and diamond, and their differences were worse than predicting none (1.04 against 0.54 J/m²). The dipole is unchecked. Where two metals' barriers were calculated to differ by 0.65 eV or more, the measured difference was typically a third of that, so a ranking of metals is the calculation's, and may not hold in real contacts. The 25 electron barriers that were calculated at 0.6 eV or less, with 1.5 eV or more for holes, were 0.5 eV too low on average. About a fifth of the library was added after this comparison: most of its magnets, ordered alloys and semimetals, every crystal of over 24 atoms, and those with Pr, Nd or a noble gas. Eleven electron barriers with those metals, seven of them Cr's, were then 0.77 eV off, or 0.43 without Cr on BN, which was 2.2 eV too low. Three more were stopped unfinished.", "properties": {"electron barrier": {"bar": "missed, with an error in a change of substrate of 0.63 eV, against a bar of 0.40 and 1.31 for predicting no change", "least_change_taken_as_resolved": "0.65 eV"}, "hole barrier": {"bar": "missed, with an error in a change of substrate of 0.80 eV, against a bar of 0.40 and 1.71 for predicting no change", "least_change_taken_as_resolved": "0.8 eV"}}, "failed": {"a barrier's change between two metals on one substrate": "an error of 0.44 eV, against a bar of 0.40 and 0.38 for predicting no change", "work of separation": "an error in a change of 1.04 J/m², against a bar of 0.45 and 0.54 for predicting no change"}}, "known_limit": "Against measurements of liquid metals on crystals with a gap, this method's works of separation did worse than predicting no change. They are those of ideal, clean faces, and can be many times the measured ones, above all on diamond, SiC and nitrides. Our DFT code often warns that a k-mesh, which is shifted off Γ, lacks the crystal's symmetry. For 107 bulk crystals with that warning, the HSE06 gaps were within 0.1 eV of VASP's. Its effect on the slabs is untested.", "warnings": ["HSE06 can miss a magnet's gap by over 1 eV. It makes those of iron(III)'s and chromium(III)'s oxides too wide, and those of manganese(II)'s compounds too narrow.", "Nothing tests how far the two crystals would react in time, or whether this interface could be grown. Other faces, endings or oxygen contents can give very different values."], "substrate": {"formula": "NiCl2", "space_group": "R-3m", "lattice_lengths_A": [3.446, 3.446, 17.095], "face": "(0001)", "cells_in_the_ending": 1, "outer_planes_before_relaxing": "Cl, Ni at 1.3 Å, Cl at 2.6 Å", "on_the_relaxed_bare_face": "each element's outermost atom lies at a depth of 0.0 Å for Cl and 1.3 Å for Ni", "hse06_gap_eV": 4.23, "r2scan_rvv10_gap_without_spin_orbit_coupling_eV": 2.34, "spin_orbit_coupling_included": false, "bare_ionisation_energy_eV": 8.13, "bare_electron_affinity_eV": 3.89}, "film": {"formula": "FeAl3Si2", "space_group": "Pbcn", "lattice_lengths_A": [6.012, 6.014, 9.382], "face": "(001)", "cells_in_the_ending": 1, "outer_planes_before_relaxing": "Al₂Si₂, Fe₂ at 1.1 Å, Al₂Si₂ at 2.0 Å", "on_the_relaxed_bare_face": "each element's outermost atom lies at a depth of 0.0 Å for Al, 0.3 Å for Si and 1.1 Å for Fe", "note": "The lattice lengths are the unstrained crystal's, and the bare levels the strained film's.", "bare_work_function_eV": 4.19}, "fit": "3 cells of FeAl₃Si₂(001) on 10 of NiCl₂(0001), with [010] along [01-10], in 102.8 Å² and 228 atoms; the film is strained by −0.8% and −4.5% in the plane and +1.5% along its normal", "values": {"electron_barrier_eV": 1.18, "hole_barrier_eV": 3.05, "work_of_separation_J_per_m2": 0.36, "shortest_distance_across_A": 3.06, "interface_dipole_eV": -0.89}, "standard_errors": {}, "definitions": {"electron_barrier_eV": "The substrate's conduction edge less the Fermi level.", "hole_barrier_eV": "The Fermi level less the substrate's valence edge.", "work_of_separation_J_per_m2": "The energy to part the interface into two relaxed slabs, with the film still strained.", "shortest_distance_across_A": "The shortest distance between an atom of the substrate and one of the film.", "interface_dipole_eV": "How far joining raises the film's levels against the substrate's, from where a common vacuum level puts them."}, "search": ["the learned potential PET-MAD, with D3's dispersion, relaxed 48 placings of 3 pairs of endings, and has a work of separation of 0.34 J/m² for this one", "NiCl₂ ends, before relaxing and in one cell of its face, in Cl, Ni at 1.3 Å, Cl at 2.6 Å", "FeAl₃Si₂ ends, before relaxing and in one cell of its face, in Al₂Si₂, Fe₂ at 1.1 Å, Al₂Si₂ at 2.0 Å", "the potential has no spin, and was given Mg in place of Ni", "in the search, magnetic NiCl₂ kept its bulk's structure throughout"], "other_endings": ["in the same DFT with FeAl₃Si₂ ending in Al₂, Al₂Si₂ at 1.4 Å, Fe₂ at 2.3 Å, which ranks 0.12 J/m² behind: electron barrier 1.20 eV, hole barrier 3.04 eV, dipole −0.39 eV and work of separation 0.24 J/m², with a bare work function of 4.70 eV for FeAl₃Si₂ and Al–Cl nearest across (its joined cell's furthest atom, of Al, moved 0.63 Å)", "1 more pair of endings gave no result in DFT"], "bonding": "shortest distance across 3.06 Å (Al–Cl, the film's atom first); contacts within 1.17 times their covalent radii and 0.7 Å of both atoms' shortest: none", "magnetism": ["bulk NiCl₂ is antiferromagnetic, with 1.6 µB on Ni, which came lowest from 4 collinear starts in VASP's r²SCAN before it was relaxed, by 2 meV for each magnetic atom; longer and non-collinear orders weren't tried, and the real crystal's may differ", "in our DFT code's spheres, which differ from VASP's, its magnetic atoms nearest the interface have 1.5 to 1.6 µB on Ni, against 1.6 µB on Ni at the bare face; inside the slab they have 1.6 µB on Ni", "NiCl₂'s cells are counted as magnetic ones, and its slab's moments needn't cancel", "with spins started as in the bulk, the joined cell has −0.6 µB, and its parts 0.0"], "moments_of_the_structures_atoms_bohr_magnetons": [-0.17, -1.59, -0.17, 0.17, 1.59, 0.17, -0.17, -1.59, -0.17, 0.16, 1.55, 0.16, -0.17, -1.59, -0.17, 0.17, 1.59, 0.17, -0.17, -1.59, -0.17, 0.16, 1.54, 0.16, -0.17, -1.59, -0.17, 0.17, 1.59, 0.17, -0.17, -1.59, -0.17, 0.16, 1.54, 0.15, -0.17, -1.59, -0.17, 0.17, 1.59, 0.17, -0.17, -1.59, -0.17, 0.16, 1.55, 0.14, -0.17, -1.59, -0.17, 0.17, 1.59, 0.17, -0.17, -1.59, -0.17, 0.16, 1.54, 0.15, -0.17, -1.59, -0.17, 0.17, 1.59, 0.17, -0.17, -1.59, -0.17, 0.16, 1.55, 0.15, -0.17, -1.59, -0.17, 0.17, 1.59, 0.17, -0.17, -1.59, -0.17, 0.16, 1.56, 0.15, -0.17, -1.59, -0.17, 0.17, 1.59, 0.17, -0.17, -1.59, -0.17, 0.16, 1.56, 0.15, -0.17, -1.59, -0.17, 0.17, 1.59, 0.17, -0.17, -1.59, -0.17, 0.16, 1.55, 0.14, -0.17, -1.59, -0.17, 0.17, 1.59, 0.17, -0.17, -1.59, -0.17, 0.16, 1.54, 0.15, 0.0, 0.0, 0.0, 0.0, -0.0, -0.0, -0.0, -0.0, -0.0, -0.0, -0.0, -0.0, -0.0, -0.0, -0.0, -0.0, -0.0, -0.0, 0.01, 0.01, -0.0, -0.0, 0.0, 0.0, 0.0, 0.0, 0.0, 0.0, 0.0, 0.0, 0.02, 0.02, 0.0, 0.0, 0.0, -0.0, 0.0, 0.0, 0.0, 0.0, -0.0, -0.0, -0.0, -0.0, -0.0, -0.0, -0.0, -0.0, -0.0, -0.0, -0.0, -0.0, -0.0, -0.0, 0.01, 0.01, -0.0, -0.0, 0.0, 0.0, 0.0, 0.0, 0.0, 0.0, 0.0, 0.0, 0.02, 0.02, 0.0, 0.0, -0.0, 0.0, 0.0, 0.0, 0.0, 0.0, -0.0, -0.0, -0.0, -0.0, -0.0, -0.0, -0.0, -0.0, -0.0, -0.0, -0.0, -0.0, -0.0, -0.0, 0.01, 0.01, -0.0, -0.0, 0.0, 0.0, 0.0, 0.0, 0.0, 0.0, 0.0, 0.0, 0.02, 0.02, 0.0, 0.0, -0.0, 0.0], "structure": {"cell_A": [[0.0, 5.969, 0.0], [-17.23, 0.0, 0.0], [0.0, 0.0, 50.4]], "symbols": "Cl Ni Cl Cl Ni Cl Cl Ni Cl Cl Ni Cl Cl Ni Cl Cl Ni Cl Cl Ni Cl Cl Ni Cl Cl Ni Cl Cl Ni Cl Cl Ni Cl Cl Ni Cl Cl Ni Cl Cl Ni Cl Cl Ni Cl Cl Ni Cl Cl Ni Cl Cl Ni Cl Cl Ni Cl Cl Ni Cl Cl Ni Cl Cl Ni Cl Cl Ni Cl Cl Ni Cl Cl Ni Cl Cl Ni Cl Cl Ni Cl Cl Ni Cl Cl Ni Cl Cl Ni Cl Cl Ni Cl Cl Ni Cl Cl Ni Cl Cl Ni Cl Cl Ni Cl Cl Ni Cl Cl Ni Cl Cl Ni Cl Cl Ni Cl Cl Ni Cl Al Al Al Al Si Si Fe Fe Si Si Al Al Al Al Al Al Si Si Fe Fe Si Si Al Al Al Al Al Al Si Si Fe Fe Si Si Al Al Al Al Al Al Si Si Fe Fe Si Si Al Al Al Al Al Al Si Si Fe Fe Si Si Al Al Al Al Al Al Si Si Fe Fe Si Si Al Al Al Al Al Al Si Si Fe Fe Si Si Al Al Al Al Al Al Si Si Fe Fe Si Si Al Al Al Al Al Al Si Si Fe Fe Si Si Al Al", "substrate_atoms": 120, "positions_from_the_learned_potential_A": [[-13.78, 1.99, 7.21], [-13.78, 0.0, 8.53], [-12.06, 0.99, 9.85], [-13.78, 0.0, 12.91], [-12.06, 0.99, 14.23], [-13.78, 1.99, 15.55], [-12.06, 0.99, 18.61], [-13.78, 1.99, 19.93], [-12.06, 2.98, 21.25], [-13.78, 1.99, 24.31], [-13.78, 5.97, 25.63], [-12.06, 0.99, 26.95], [-15.51, 4.97, 7.21], [-15.51, 2.98, 8.53], [-13.78, 3.98, 9.85], [-15.51, 2.98, 12.91], [-13.78, 3.98, 14.23], [-15.51, 4.97, 15.55], [-13.78, 3.98, 18.61], [-15.51, 4.97, 19.93], [-13.78, 5.97, 21.25], [-15.51, 4.97, 24.31], [-15.51, 2.98, 25.63], [-13.78, 3.98, 26.95], [-10.34, 1.99, 7.21], [-10.34, 0.0, 8.53], [-8.61, 0.99, 9.85], [-10.34, 0.0, 12.91], [-8.61, 0.99, 14.23], [-10.34, 1.99, 15.55], [-8.61, 0.99, 18.61], [-10.34, 1.99, 19.93], [-8.61, 2.98, 21.25], [-10.34, 1.99, 24.31], [-10.34, 0.0, 25.63], [-8.61, 0.99, 26.95], [-12.06, 4.97, 7.21], [-12.06, 2.98, 8.53], [-10.34, 3.98, 9.85], [-12.06, 2.98, 12.91], [-10.34, 3.98, 14.23], [-12.06, 4.97, 15.55], [-10.34, 3.98, 18.61], [-12.06, 4.97, 19.93], [-10.34, 5.97, 21.25], [-12.06, 4.97, 24.31], [-12.06, 2.98, 25.63], [-10.34, 3.98, 26.95], [-6.89, 1.99, 7.21], [-6.89, 0.0, 8.53], [-5.17, 0.99, 9.85], [-6.89, 0.0, 12.91], [-5.17, 0.99, 14.23], [-6.89, 1.99, 15.55], [-5.17, 0.99, 18.61], [-6.89, 1.99, 19.93], [-5.17, 2.98, 21.25], [-6.89, 1.99, 24.31], [-6.89, 0.0, 25.63], [-5.17, 0.99, 26.95], [-8.61, 4.97, 7.21], [-8.61, 2.98, 8.53], [-6.89, 3.98, 9.85], [-8.61, 2.98, 12.91], [-6.89, 3.98, 14.23], [-8.61, 4.97, 15.55], [-6.89, 3.98, 18.61], [-8.61, 4.97, 19.93], [-6.89, 5.97, 21.25], [-8.61, 4.97, 24.31], [-8.61, 2.98, 25.63], [-6.89, 3.98, 26.95], [-3.45, 1.99, 7.21], [-3.45, 0.0, 8.53], [-1.72, 0.99, 9.85], [-3.45, 0.0, 12.91], [-1.72, 0.99, 14.23], [-3.45, 1.99, 15.55], [-1.72, 0.99, 18.61], [-3.45, 1.99, 19.93], [-1.72, 2.98, 21.25], [-3.45, 1.99, 24.31], [-3.45, 0.0, 25.63], [-1.72, 0.99, 26.95], [-5.17, 4.97, 7.21], [-5.17, 2.98, 8.53], [-3.45, 3.98, 9.85], [-5.17, 2.98, 12.91], [-3.45, 3.98, 14.23], [-5.17, 4.97, 15.55], [-3.45, 3.98, 18.61], [-5.17, 4.97, 19.93], [-3.45, 5.97, 21.25], [-5.17, 4.97, 24.31], [-5.17, 2.98, 25.63], [-3.45, 3.98, 26.95], [-17.23, 1.99, 7.21], [-0.0, 0.0, 8.53], [-15.51, 0.99, 9.85], [-17.23, 0.0, 12.91], [-15.51, 0.99, 14.23], [-0.0, 1.99, 15.55], [-15.51, 0.99, 18.61], [-0.0, 1.99, 19.93], [-15.51, 2.98, 21.25], [-17.23, 1.99, 24.31], [0.0, 0.0, 25.63], [-15.51, 0.99, 26.95], [-1.72, 4.97, 7.21], [-1.72, 2.98, 8.53], [-0.0, 3.98, 9.85], [-1.72, 2.98, 12.91], [-17.23, 3.98, 14.23], [-1.72, 4.97, 15.55], [-17.23, 3.98, 18.61], [-1.72, 4.97, 19.93], [-0.0, 5.97, 21.25], [-1.72, 4.97, 24.31], [-1.72, 2.98, 25.63], [-0.0, 3.98, 26.95], [-11.07, 5.92, 43.19], [-9.17, 2.93, 43.18], [-12.45, 3.74, 41.93], [-13.55, 0.75, 41.93], [-10.7, 1.88, 41.46], [-9.55, 4.86, 41.47], [-8.72, 2.82, 40.68], [-11.53, 5.81, 40.68], [-13.43, 4.82, 39.81], [-12.56, 1.84, 39.82], [-9.4, 0.72, 39.6], [-10.85, 3.71, 39.6], [-8.72, 2.95, 38.33], [-11.55, 5.94, 38.33], [-13.66, 5.13, 37.05], [-12.34, 2.15, 37.06], [-9.64, 1.01, 36.87], [-10.62, 3.99, 36.87], [-8.69, 3.02, 35.96], [-11.56, 0.03, 35.96], [-12.51, 3.99, 35.05], [-13.48, 1.01, 35.05], [-10.79, 2.15, 34.88], [-9.47, 5.14, 34.88], [-11.58, 5.94, 33.6], [-8.69, 2.97, 33.6], [-12.31, 3.73, 32.31], [-13.69, 0.76, 32.32], [-10.6, 1.88, 32.15], [-9.67, 4.87, 32.15], [-8.65, 2.84, 31.25], [-11.6, 5.83, 31.24], [-13.55, 4.89, 30.42], [-12.45, 1.9, 30.41], [-9.57, 0.77, 30.14], [-10.67, 3.75, 30.13], [-16.81, 5.92, 43.19], [-14.91, 2.93, 43.18], [-0.96, 3.74, 41.93], [-2.06, 0.75, 41.93], [-16.45, 1.88, 41.46], [-15.29, 4.86, 41.47], [-14.47, 2.82, 40.68], [-0.04, 5.81, 40.68], [-1.95, 4.82, 39.81], [-1.08, 1.84, 39.82], [-15.15, 0.72, 39.6], [-16.59, 3.71, 39.6], [-14.46, 2.95, 38.33], [-0.06, 5.94, 38.33], [-2.17, 5.13, 37.05], [-0.85, 2.15, 37.06], [-15.38, 1.01, 36.87], [-16.36, 3.99, 36.87], [-14.44, 3.02, 35.96], [-0.08, 0.03, 35.96], [-1.02, 3.99, 35.05], [-2.0, 1.01, 35.05], [-16.53, 2.15, 34.88], [-15.21, 5.14, 34.88], [-0.09, 5.93, 33.6], [-14.43, 2.97, 33.6], [-0.82, 3.72, 32.33], [-2.2, 0.75, 32.33], [-16.34, 1.88, 32.15], [-15.4, 4.88, 32.15], [-14.4, 2.85, 31.24], [-0.11, 5.83, 31.25], [-2.06, 4.88, 30.44], [-0.96, 1.89, 30.43], [-15.32, 0.77, 30.12], [-16.42, 3.75, 30.14], [-5.33, 5.92, 43.19], [-3.42, 2.93, 43.18], [-6.71, 3.74, 41.93], [-7.81, 0.75, 41.93], [-4.96, 1.88, 41.46], [-3.81, 4.86, 41.47], [-2.98, 2.82, 40.68], [-5.78, 5.81, 40.68], [-7.69, 4.82, 39.81], [-6.82, 1.84, 39.82], [-3.66, 0.72, 39.6], [-5.11, 3.71, 39.6], [-2.97, 2.95, 38.33], [-5.8, 5.94, 38.33], [-7.91, 5.13, 37.05], [-6.59, 2.15, 37.06], [-3.89, 1.01, 36.87], [-4.87, 3.99, 36.87], [-2.95, 3.02, 35.96], [-5.82, 0.03, 35.96], [-6.77, 3.99, 35.05], [-7.74, 1.01, 35.05], [-5.04, 2.15, 34.88], [-3.72, 5.14, 34.88], [-5.83, 5.93, 33.6], [-2.95, 2.96, 33.6], [-6.56, 3.72, 32.33], [-7.95, 0.75, 32.33], [-4.85, 1.87, 32.15], [-3.91, 4.87, 32.15], [-2.91, 2.84, 31.25], [-5.86, 5.82, 31.25], [-7.81, 4.88, 30.44], [-6.71, 1.89, 30.43], [-3.84, 0.76, 30.13], [-4.93, 3.75, 30.14]], "relaxed_positions_A": [[-13.78, 1.99, 7.21], [-13.78, 0.0, 8.53], [-12.06, 0.99, 9.85], [-13.78, 0.0, 12.91], [-12.06, 0.99, 14.23], [-13.78, 1.99, 15.55], [-12.06, 0.99, 18.61], [-13.78, 1.99, 19.93], [-12.06, 2.98, 21.25], [-13.79, 1.99, 24.34], [-13.78, 5.97, 25.65], [-12.07, 1.0, 26.98], [-15.51, 4.97, 7.21], [-15.51, 2.98, 8.53], [-13.78, 3.98, 9.85], [-15.51, 2.98, 12.91], [-13.78, 3.98, 14.23], [-15.51, 4.97, 15.55], [-13.78, 3.98, 18.61], [-15.51, 4.97, 19.93], [-13.78, 5.97, 21.25], [-15.51, 4.99, 24.34], [-15.5, 2.99, 25.65], [-13.78, 3.98, 26.98], [-10.34, 1.99, 7.21], [-10.34, 0.0, 8.53], [-8.61, 0.99, 9.85], [-10.34, 0.0, 12.91], [-8.61, 0.99, 14.23], [-10.34, 1.99, 15.55], [-8.61, 0.99, 18.61], [-10.34, 1.99, 19.93], [-8.61, 2.98, 21.25], [-10.34, 2.0, 24.34], [-10.34, 0.01, 25.65], [-8.62, 1.0, 27.0], [-12.06, 4.97, 7.21], [-12.06, 2.98, 8.53], [-10.34, 3.98, 9.85], [-12.06, 2.98, 12.91], [-10.34, 3.98, 14.23], [-12.06, 4.97, 15.55], [-10.34, 3.98, 18.61], [-12.06, 4.97, 19.93], [-10.34, 5.97, 21.25], [-12.05, 4.97, 24.34], [-12.07, 2.98, 25.64], [-10.34, 3.98, 27.02], [-6.89, 1.99, 7.21], [-6.89, 0.0, 8.53], [-5.17, 0.99, 9.85], [-6.89, 0.0, 12.91], [-5.17, 0.99, 14.23], [-6.89, 1.99, 15.55], [-5.17, 0.99, 18.61], [-6.89, 1.99, 19.93], [-5.17, 2.98, 21.25], [-6.89, 1.98, 24.34], [-6.89, -0.0, 25.65], [-5.16, 1.0, 26.99], [-8.61, 4.97, 7.21], [-8.61, 2.98, 8.53], [-6.89, 3.98, 9.85], [-8.61, 2.98, 12.91], [-6.89, 3.98, 14.23], [-8.61, 4.97, 15.55], [-6.89, 3.98, 18.61], [-8.61, 4.97, 19.93], [-6.89, 5.97, 21.25], [-8.62, 4.98, 24.34], [-8.61, 2.99, 25.65], [-6.89, 3.98, 26.99], [-3.45, 1.99, 7.21], [-3.45, 0.0, 8.53], [-1.72, 0.99, 9.85], [-3.45, 0.0, 12.91], [-1.72, 0.99, 14.23], [-3.45, 1.99, 15.55], [-1.72, 0.99, 18.61], [-3.45, 1.99, 19.93], [-1.72, 2.98, 21.25], [-3.45, 1.99, 24.32], [-3.45, 0.0, 25.63], [-1.73, 1.0, 26.98], [-5.17, 4.97, 7.21], [-5.17, 2.98, 8.53], [-3.45, 3.98, 9.85], [-5.17, 2.98, 12.91], [-3.45, 3.98, 14.23], [-5.17, 4.97, 15.55], [-3.45, 3.98, 18.61], [-5.17, 4.97, 19.93], [-3.45, 5.97, 21.25], [-5.17, 4.98, 24.32], [-5.17, 2.99, 25.63], [-3.46, 3.99, 26.98], [-17.23, 1.99, 7.21], [0.0, 0.0, 8.53], [-15.51, 0.99, 9.85], [-17.23, 0.0, 12.91], [-15.51, 0.99, 14.23], [0.0, 1.99, 15.55], [-15.51, 0.99, 18.61], [0.0, 1.99, 19.93], [-15.51, 2.98, 21.25], [-17.22, 1.99, 24.35], [-0.0, 0.01, 25.65], [-15.51, 1.0, 27.03], [-1.72, 4.97, 7.21], [-1.72, 2.98, 8.53], [0.0, 3.98, 9.85], [-1.72, 2.98, 12.91], [-17.23, 3.98, 14.23], [-1.72, 4.97, 15.55], [-17.23, 3.98, 18.61], [-1.72, 4.97, 19.93], [0.0, 5.97, 21.25], [-1.72, 4.97, 24.34], [-1.73, 2.98, 25.64], [0.01, 3.99, 27.01], [-11.07, 5.92, 43.17], [-9.17, 2.93, 43.17], [-12.45, 3.73, 41.91], [-13.55, 0.75, 41.91], [-10.7, 1.88, 41.45], [-9.55, 4.86, 41.46], [-8.72, 2.82, 40.66], [-11.53, 5.8, 40.67], [-13.43, 4.82, 39.8], [-12.56, 1.84, 39.8], [-9.4, 0.72, 39.59], [-10.85, 3.7, 39.59], [-8.72, 2.95, 38.32], [-11.55, 5.93, 38.32], [-13.66, 5.13, 37.04], [-12.34, 2.15, 37.04], [-9.64, 1.0, 36.86], [-10.62, 3.99, 36.85], [-8.69, 3.01, 35.95], [-11.56, 0.03, 35.95], [-12.51, 3.98, 35.04], [-13.48, 1.01, 35.04], [-10.77, 2.13, 34.85], [-9.49, 5.12, 34.84], [-11.58, 5.93, 33.57], [-8.69, 2.95, 33.58], [-12.32, 3.73, 32.27], [-13.68, 0.75, 32.27], [-10.6, 1.88, 32.12], [-9.66, 4.86, 32.12], [-8.66, 2.84, 31.24], [-11.6, 5.83, 31.23], [-13.57, 4.89, 30.42], [-12.43, 1.91, 30.42], [-9.6, 0.78, 30.11], [-10.64, 3.77, 30.08], [-16.81, 5.92, 43.17], [-14.91, 2.93, 43.17], [-0.96, 3.73, 41.91], [-2.06, 0.75, 41.91], [-16.45, 1.88, 41.45], [-15.29, 4.86, 41.46], [-14.47, 2.82, 40.66], [-0.04, 5.8, 40.67], [-1.95, 4.82, 39.8], [-1.08, 1.84, 39.8], [-15.15, 0.72, 39.59], [-16.59, 3.7, 39.59], [-14.46, 2.95, 38.32], [-0.06, 5.93, 38.32], [-2.17, 5.13, 37.04], [-0.85, 2.15, 37.04], [-15.38, 1.0, 36.86], [-16.36, 3.99, 36.85], [-14.44, 3.01, 35.95], [-0.08, 0.03, 35.95], [-1.02, 3.98, 35.04], [-2.0, 1.01, 35.04], [-16.51, 2.13, 34.85], [-15.23, 5.12, 34.84], [-0.09, 5.93, 33.58], [-14.42, 2.95, 33.57], [-0.83, 3.73, 32.29], [-2.19, 0.75, 32.29], [-16.34, 1.87, 32.12], [-15.4, 4.87, 32.12], [-14.4, 2.84, 31.23], [-0.11, 5.82, 31.24], [-2.07, 4.88, 30.43], [-0.95, 1.9, 30.43], [-15.36, 0.79, 30.08], [-16.4, 3.77, 30.11], [-5.33, 5.92, 43.17], [-3.42, 2.93, 43.17], [-6.71, 3.73, 41.91], [-7.81, 0.75, 41.91], [-4.96, 1.88, 41.45], [-3.81, 4.86, 41.46], [-2.98, 2.82, 40.66], [-5.78, 5.8, 40.67], [-7.69, 4.82, 39.8], [-6.82, 1.84, 39.8], [-3.66, 0.72, 39.59], [-5.11, 3.7, 39.59], [-2.97, 2.95, 38.32], [-5.8, 5.93, 38.32], [-7.91, 5.13, 37.04], [-6.59, 2.15, 37.04], [-3.89, 1.0, 36.86], [-4.87, 3.99, 36.85], [-2.95, 3.01, 35.95], [-5.82, 0.03, 35.95], [-6.77, 3.98, 35.04], [-7.74, 1.01, 35.04], [-5.02, 2.13, 34.85], [-3.74, 5.12, 34.85], [-5.83, 5.93, 33.58], [-2.94, 2.95, 33.58], [-6.58, 3.73, 32.29], [-7.94, 0.74, 32.29], [-4.86, 1.87, 32.13], [-3.91, 4.86, 32.12], [-2.92, 2.84, 31.24], [-5.85, 5.82, 31.24], [-7.82, 4.88, 30.43], [-6.7, 1.9, 30.43], [-3.87, 0.78, 30.11], [-4.91, 3.76, 30.11]], "largest_force_eV_per_A": 0.058}, "run_times": ["structure search with the learned potential PET-MAD and D3 (228 atoms): 325 s on 16 vCPUs (AMD EPYC).", "r²SCAN+rVV10 potentials and edges of a bulk crystal in our DFT code (6 atoms): 8 s on 16 vCPUs (AMD EPYC).", "HSE06 band edges of a bulk crystal in our DFT code (6 atoms): 24 s on 16 vCPUs (Intel Xeon).", "r²SCAN+rVV10 relaxation of a slab in our DFT code, 2 runs (228 atoms): 1,873 to 1,974 s each on 60 vCPUs (Intel Xeon).", "r²SCAN+rVV10 single point of a slab in our DFT code, 2 runs (228 atoms): 872 to 1,010 s each on 60 vCPUs (Intel Xeon).", "r²SCAN+rVV10 relaxation of a slab in our DFT code, 4 runs (108 to 120 atoms): 82 to 235 s each on 16 vCPUs (AMD EPYC, Intel Xeon).", "r²SCAN+rVV10 single point of a slab in our DFT code, 4 runs (108 to 120 atoms): 73 to 278 s each on 16 vCPUs (Intel Xeon).", "r²SCAN+rVV10 relaxation of a slab in our DFT code, with no result: 29,400 s on 60 vCPUs (Intel Xeon)."]}